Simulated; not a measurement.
{"material": "Cmcm FeAl₆(111) on C2/c ZnSiO₃(010)", "family": "metals on semiconductors and insulators", "design": {"substrate": "ZnSiO3", "film": "FeAl6", "fit": 1}, "method": "One abrupt interface between two stoichiometric slabs in vacuum, at 0 K, with the film strained to the substrate. Indices are on the axes of each space group's standard setting. Each crystal was relaxed beforehand in r²SCAN+rVV10 in VASP. The learned potential PET-MAD ranked its faces and endings, and with D3 chose the arrangement, and but for magnetic metals and some other magnets set the film's thinning and inner displacements and each slab's far face, which DFT holds as they are. r²SCAN+rVV10 in our DFT code (PAW, 480 eV, dipole correction) relaxed up to 6 Å on each side of the interface, and the same atoms of each slab alone, for up to three pairs of endings. The values are those of the pair with the highest work of separation less the cost of its two cuts, which is the potential's less what the bare slabs gain in DFT. Band edges are those of the unstrained bulk crystals in HSE06, plus any spin–orbit shift from r²SCAN in VASP, lined up by the atoms' potentials in each slab's middle, and followed to the interface along any field there.", "check_against_measurements": {"summary": "The barriers were compared with published measurements on 249 pairs, whatever face was measured and with a pair's two barriers related by its measured gap, and were 0.45 eV off for electrons and 0.53 for holes (root mean square), with the largest misses on wide gaps. Their differences between two substrates under one metal beat predicting none, though for electrons only narrowly without the gaps of over 5 eV, but those between two metals on one substrate didn't: they were 0.44 eV off against 0.38, though 70% of those measured at 0.2 eV or more had the right sign. The works were compared with those of 62 pairs, mostly from liquid drops on ceramics or glass and then raised by 28% (the median by which the solid metals' calculated surface energies exceed their liquids' measured surface tensions), and were 0.76 J/m² too high on average, most of all on nitrides, SiC and diamond, and their differences were worse than predicting none (1.04 against 0.54 J/m²). The dipole is unchecked. Where two metals' barriers were calculated to differ by 0.65 eV or more, the measured difference was typically a third of that, so a ranking of metals is the calculation's, and may not hold in real contacts. The 25 electron barriers that were calculated at 0.6 eV or less, with 1.5 eV or more for holes, were 0.5 eV too low on average. About a fifth of the library was added after this comparison: most of its magnets, ordered alloys and semimetals, every crystal of over 24 atoms, and those with Pr, Nd or a noble gas. Eleven electron barriers with those metals, seven of them Cr's, were then 0.77 eV off, or 0.43 without Cr on BN, which was 2.2 eV too low. Three more were stopped unfinished.", "properties": {"electron barrier": {"bar": "missed, with an error in a change of substrate of 0.63 eV, against a bar of 0.40 and 1.31 for predicting no change", "least_change_taken_as_resolved": "0.65 eV"}, "hole barrier": {"bar": "missed, with an error in a change of substrate of 0.80 eV, against a bar of 0.40 and 1.71 for predicting no change", "least_change_taken_as_resolved": "0.8 eV"}}, "failed": {"a barrier's change between two metals on one substrate": "an error of 0.44 eV, against a bar of 0.40 and 0.38 for predicting no change", "work of separation": "an error in a change of 1.04 J/m², against a bar of 0.45 and 0.54 for predicting no change"}}, "known_limit": "Against measurements of liquid metals on crystals with a gap, this method's works of separation did worse than predicting no change. They are those of ideal, clean faces, and can be many times the measured ones, above all on diamond, SiC and nitrides.", "warnings": ["Nothing tests how far the two crystals would react in time, or whether this interface could be grown. Other faces, endings or oxygen contents can give very different values."], "caution": "Some of these results are doubtful; see the notes after them.", "substrate": {"formula": "ZnSiO3", "space_group": "C2/c", "lattice_lengths_A": [9.714, 9.108, 5.284], "face": "(010)", "cells_in_the_ending": 1, "outer_planes_before_relaxing": "ZnO₂, ZnSi₂O₂ at 1.6 Å, O₂ at 2.1 Å, O₂ at 2.7 Å (the cut goes through a plane of Zn₂O₄, and leaves it partly filled, with ZnO₂)", "on_the_relaxed_bare_face": "each element's outermost atom lies at a depth of 0.0 Å for O, 0.1 Å for Zn and 1.4 Å for Si", "hse06_gap_eV": 5.55, "r2scan_rvv10_gap_without_spin_orbit_coupling_eV": 4.15, "spin_orbit_coupling_included": true, "bare_ionisation_energy_eV": 8.54, "bare_electron_affinity_eV": 2.99}, "film": {"formula": "FeAl6", "space_group": "Cmcm", "lattice_lengths_A": [7.368, 6.39, 8.665], "face": "(111)", "cells_in_the_ending": 1, "outer_planes_before_relaxing": "Al₂, FeAl₂ at 0.5 Å, Al at 0.8 Å, Al at 1.3 Å", "on_the_relaxed_bare_face": "each element's outermost atom lies at a depth of 0.0 Å for Al and 0.6 Å for Fe", "note": "The lattice lengths are the unstrained crystal's, and the bare levels the strained film's.", "bare_work_function_eV": 4.36}, "fit": "2 cells of FeAl₆(111) on 2 of ZnSiO₃(010), with [1-10] along [100], in 95.8 Å² and 244 atoms; the film is strained by +1.4% and −2.4% in the plane and +0.3% along its normal", "values": {"electron_barrier_eV": 1.51, "hole_barrier_eV": 4.04, "work_of_separation_J_per_m2": 1.34, "shortest_distance_across_A": 1.84, "interface_dipole_eV": -0.14}, "standard_errors": {}, "definitions": {"electron_barrier_eV": "The substrate's conduction edge less the Fermi level.", "hole_barrier_eV": "The Fermi level less the substrate's valence edge.", "work_of_separation_J_per_m2": "The energy to part the interface into two relaxed slabs, with the film still strained.", "shortest_distance_across_A": "The shortest distance between an atom of the substrate and one of the film.", "interface_dipole_eV": "How far joining raises the film's levels against the substrate's, from where a common vacuum level puts them."}, "search": ["the learned potential PET-MAD, with D3's dispersion, relaxed 32 placings, and has a work of separation of 1.50 J/m² for this one", "ZnSiO₃ ends, before relaxing and in one cell of its face, in ZnO₂, ZnSi₂O₂ at 1.6 Å, O₂ at 2.1 Å, O₂ at 2.7 Å (the cut goes through a plane of Zn₂O₄, and leaves it partly filled, with ZnO₂)", "FeAl₆ ends, before relaxing and in one cell of its face, in Al₂, FeAl₂ at 0.5 Å, Al at 0.8 Å, Al at 1.3 Å"], "other_endings": [], "bonding": "shortest distance across 1.84 Å (Al–O, the film's atom first); contacts within 1.17 times their covalent radii and 0.7 Å of both atoms' shortest: Al–O 7.3 per nm² at 1.84–1.95 Å, Fe–Zn 2.1 per nm² at 2.24–2.52 Å, Al–Zn 4.2 per nm² at 2.36–2.77 Å", "structure": {"cell_A": [[-3.486, 9.067, 0.0], [-10.567, 0.0, 0.0], [0.0, 0.0, 44.8]], "symbols": "Zn O O Zn Si Si O O O O O O O O Si Si Zn Zn O O O O Zn Zn Si Si O O O O O O O O Si Si Zn Zn O O O O Zn Zn Si Si O O O O O O O O Si Si Zn Zn O O O O Zn Zn Si Si O O O O O O O O Si Si Zn O O Zn Zn O O Zn Si Si O O O O O O O O Si Si Zn Zn O O O O Zn Zn Si Si O O O O O O O O Si Si Zn Zn O O O O Zn Zn Si Si O O O O O O O O Si Si Zn Zn O O O O Zn Zn Si Si O O O O O O O O Si Si Zn O O Zn Al Al Al Al Fe Al Al Al Al Fe Al Al Al Al Al Al Al Al Fe Al Al Al Al Fe Al Al Al Al Al Al Al Al Fe Al Al Al Al Fe Al Al Al Al Al Al Al Al Fe Al Al Al Al Fe Al Al Al Al Al Al Al Al Fe Al Al Al Al Fe Al Al Al Al Al Al Al Al Fe Al Al Al Al Fe Al Al Al Al", "substrate_atoms": 160, "positions_from_the_learned_potential_A": [[-6.61, 0.0, 7.15], [-11.45, 7.88, 7.06], [-5.25, 1.19, 7.06], [-3.06, 4.53, 8.61], [-11.97, 7.21, 8.42], [-4.72, 1.85, 8.42], [-12.06, 5.59, 8.44], [-9.91, 3.48, 8.45], [-13.48, 7.74, 8.87], [-3.2, 1.32, 8.86], [-0.55, 1.36, 9.56], [-10.85, 7.71, 9.55], [-2.09, 3.4, 10.05], [-4.04, 5.66, 10.05], [-2.07, 1.77, 9.98], [-9.33, 7.29, 9.98], [-10.99, 4.53, 10.03], [-3.06, 4.53, 11.49], [-2.42, 1.08, 11.39], [-8.99, 7.99, 11.39], [-9.9, 3.45, 11.57], [-12.07, 5.62, 11.57], [-9.25, 0.0, 11.6], [-10.09, 9.07, 12.81], [-10.22, 2.75, 12.99], [-11.76, 6.32, 12.99], [-4.94, 1.12, 12.99], [-11.76, 7.95, 12.99], [-11.68, 3.24, 13.5], [-10.3, 5.82, 13.5], [-2.37, 5.82, 14.02], [-3.76, 3.24, 14.02], [-9.12, 7.95, 14.53], [-2.3, 1.12, 14.53], [-3.84, 6.32, 14.53], [-2.29, 2.75, 14.53], [-12.73, 9.07, 14.71], [-10.09, 9.07, 15.91], [-4.15, 5.64, 15.96], [-1.98, 3.43, 15.96], [-11.65, 7.96, 16.11], [-5.04, 1.1, 16.11], [-10.99, 4.53, 16.16], [-3.06, 4.53, 17.37], [-11.96, 7.28, 17.54], [-4.74, 1.78, 17.54], [-11.96, 5.65, 17.54], [-10.01, 3.41, 17.54], [-13.43, 7.78, 18.06], [-3.27, 1.29, 18.06], [-0.63, 1.29, 18.57], [-10.78, 7.78, 18.57], [-2.09, 3.41, 19.09], [-4.04, 5.65, 19.09], [-2.09, 1.78, 19.09], [-9.32, 7.28, 19.09], [-10.99, 4.53, 19.26], [-3.13, 4.47, 20.47], [-2.47, 1.14, 20.51], [-8.99, 7.95, 20.52], [-9.92, 3.77, 20.92], [-12.09, 5.37, 20.9], [-9.24, 0.02, 20.83], [-10.15, 9.06, 22.02], [-10.21, 2.86, 22.21], [-11.73, 6.26, 22.18], [-4.97, 1.11, 22.08], [-11.6, 7.79, 21.83], [-11.65, 3.25, 22.92], [-10.42, 5.84, 23.15], [-2.39, 5.96, 23.32], [-3.75, 3.18, 23.2], [-9.01, 8.02, 23.65], [-2.35, 0.94, 23.55], [-3.86, 6.75, 23.47], [-2.34, 2.53, 23.66], [-9.56, 0.28, 24.59], [-4.47, 6.65, 24.99], [-2.15, 2.92, 25.25], [-11.9, 5.56, 24.98], [-1.32, 0.0, 7.15], [-6.16, 7.88, 7.06], [-10.54, 1.19, 7.06], [-8.34, 4.53, 8.61], [-6.68, 7.21, 8.42], [-10.0, 1.85, 8.42], [-6.78, 5.59, 8.44], [-4.63, 3.48, 8.45], [-8.2, 7.74, 8.87], [-8.48, 1.32, 8.86], [-5.83, 1.36, 9.56], [-5.57, 7.71, 9.55], [-7.37, 3.4, 10.05], [-9.32, 5.66, 10.05], [-7.35, 1.77, 9.98], [-4.05, 7.29, 9.98], [-5.7, 4.53, 10.03], [-8.35, 4.53, 11.49], [-7.7, 1.08, 11.39], [-3.71, 7.99, 11.39], [-4.62, 3.45, 11.57], [-6.79, 5.62, 11.57], [-3.96, 0.0, 11.6], [-4.81, 9.07, 12.81], [-4.93, 2.75, 12.99], [-6.48, 6.32, 12.99], [-10.22, 1.12, 12.99], [-6.47, 7.95, 12.99], [-6.4, 3.24, 13.5], [-5.01, 5.82, 13.5], [-7.65, 5.82, 14.02], [-9.04, 3.24, 14.02], [-3.83, 7.95, 14.53], [-7.58, 1.12, 14.53], [-9.12, 6.32, 14.53], [-7.57, 2.75, 14.53], [-7.45, 9.07, 14.71], [-4.81, 9.07, 15.91], [-9.43, 5.64, 15.96], [-7.27, 3.43, 15.96], [-6.37, 7.96, 16.11], [-10.33, 1.1, 16.11], [-5.71, 4.53, 16.16], [-8.35, 4.53, 17.37], [-6.68, 7.28, 17.54], [-10.02, 1.78, 17.54], [-6.68, 5.65, 17.54], [-4.73, 3.41, 17.54], [-8.14, 7.78, 18.06], [-8.55, 1.29, 18.06], [-5.91, 1.29, 18.57], [-5.5, 7.78, 18.57], [-7.37, 3.41, 19.09], [-9.32, 5.65, 19.09], [-7.38, 1.78, 19.09], [-4.03, 7.28, 19.09], [-5.71, 4.53, 19.26], [-8.3, 4.57, 20.44], [-7.66, 1.14, 20.54], [-3.73, 7.96, 20.51], [-4.75, 3.49, 20.82], [-6.73, 5.62, 20.62], [-4.02, 0.03, 20.54], [-1.3, 0.1, 21.85], [-4.99, 2.74, 22.21], [-6.45, 6.34, 22.02], [-10.31, 1.33, 21.82], [-6.48, 7.95, 21.98], [-6.41, 3.09, 22.96], [-4.94, 5.95, 22.55], [-7.65, 5.81, 23.02], [-9.05, 3.18, 23.35], [-3.58, 8.29, 23.27], [-7.86, 0.84, 23.58], [-8.98, 6.42, 23.72], [-7.66, 2.42, 23.76], [-7.43, 9.02, 23.44], [-8.86, 5.95, 25.31], [-7.38, 2.66, 25.39], [-5.17, 5.19, 26.02], [-0.83, 0.96, 37.74], [-10.31, 5.15, 37.69], [-7.56, 5.22, 37.48], [-5.23, 3.68, 37.57], [-1.43, 3.41, 37.13], [-5.09, 6.37, 37.34], [-9.81, 2.83, 36.58], [-7.33, 2.68, 36.3], [-5.04, 8.35, 35.61], [-6.93, 6.75, 35.46], [-1.39, 2.0, 35.26], [-11.37, 4.79, 35.14], [-8.58, 4.79, 34.99], [-5.77, 4.65, 34.92], [-9.53, 2.53, 33.67], [-8.48, 6.92, 33.53], [-5.69, 6.82, 33.31], [-3.4, 5.1, 33.21], [-10.13, 4.99, 33.0], [-1.43, 3.28, 32.87], [-7.94, 4.47, 32.33], [-5.49, 4.25, 31.93], [-10.22, 0.93, 31.41], [-5.04, 8.27, 31.27], [-9.99, 3.63, 30.97], [-9.43, 6.4, 30.98], [-6.71, 6.35, 30.79], [-3.9, 6.19, 30.65], [-7.51, 4.1, 29.3], [-4.8, 3.96, 29.24], [-1.94, 3.93, 29.14], [-10.47, 2.07, 28.96], [-8.23, 6.57, 28.75], [-9.85, 4.63, 28.31], [-5.88, 6.29, 28.25], [-3.35, 5.97, 27.98], [-8.51, 2.41, 26.92], [-10.24, 0.68, 27.01], [-7.74, 5.25, 26.67], [-6.0, 3.05, 26.6], [-4.61, 7.93, 26.28], [-11.12, 3.03, 26.34], [-2.57, 5.5, 37.74], [-8.57, 0.62, 37.69], [-5.82, 0.69, 37.48], [-6.97, 8.22, 37.57], [-3.18, 7.94, 37.13], [-3.35, 1.84, 37.34], [-11.55, 7.36, 36.58], [-9.07, 7.21, 36.3], [-3.3, 3.82, 35.61], [-5.19, 2.22, 35.46], [-3.13, 6.54, 35.26], [-9.62, 0.25, 35.14], [-6.84, 0.25, 34.99], [-4.02, 0.11, 34.92], [-11.27, 7.07, 33.67], [-6.73, 2.38, 33.53], [-3.94, 2.28, 33.31], [-1.66, 0.56, 33.21], [-8.39, 0.45, 33.0], [-3.18, 7.81, 32.87], [-9.68, 9.01, 32.33], [-7.23, 8.78, 31.93], [-11.98, 5.47, 31.43], [-3.28, 3.75, 31.25], [-11.82, 8.14, 31.04], [-7.7, 1.92, 30.94], [-4.91, 1.84, 30.73], [-2.11, 1.68, 30.62], [-9.36, 8.68, 29.55], [-6.64, 8.56, 29.41], [-3.83, 8.4, 29.09], [-11.33, 6.71, 29.01], [-6.47, 1.94, 28.72], [-8.4, 0.42, 28.69], [-4.29, 1.58, 28.02], [-1.92, 1.01, 27.53], [-9.91, 6.68, 26.69], [-11.87, 5.29, 27.22], [-6.35, 0.21, 26.94], [-7.35, 8.16, 26.92], [-3.16, 3.64, 26.62], [-12.31, 7.77, 26.71]], "relaxed_positions_A": [[-6.61, 0.0, 7.15], [-11.45, 7.88, 7.06], [-5.25, 1.19, 7.06], [-3.06, 4.53, 8.61], [-11.97, 7.21, 8.42], [-4.72, 1.85, 8.42], [-12.06, 5.59, 8.44], [-9.91, 3.48, 8.45], [-13.48, 7.74, 8.87], [-3.2, 1.32, 8.86], [-0.55, 1.36, 9.56], [-10.85, 7.71, 9.55], [-2.09, 3.4, 10.05], [-4.04, 5.66, 10.05], [-2.07, 1.77, 9.98], [-9.33, 7.29, 9.98], [-10.99, 4.53, 10.03], [-3.06, 4.53, 11.49], [-2.42, 1.08, 11.39], [-8.99, 7.99, 11.39], [-9.9, 3.45, 11.57], [-12.07, 5.62, 11.57], [-9.25, 0.0, 11.6], [-10.09, 9.07, 12.81], [-10.22, 2.75, 12.99], [-11.76, 6.32, 12.99], [-4.94, 1.12, 12.99], [-11.76, 7.95, 12.99], [-11.68, 3.24, 13.5], [-10.3, 5.82, 13.5], [-2.37, 5.82, 14.02], [-3.76, 3.24, 14.02], [-9.12, 7.95, 14.53], [-2.3, 1.12, 14.53], [-3.84, 6.32, 14.53], [-2.29, 2.75, 14.53], [-12.73, 9.07, 14.71], [-10.09, 9.07, 15.91], [-4.15, 5.64, 15.96], [-1.98, 3.43, 15.96], [-11.65, 7.96, 16.11], [-5.04, 1.1, 16.11], [-10.99, 4.53, 16.16], [-3.06, 4.53, 17.37], [-11.96, 7.28, 17.54], [-4.74, 1.78, 17.54], [-11.96, 5.65, 17.54], [-10.01, 3.41, 17.54], [-13.43, 7.78, 18.06], [-3.27, 1.29, 18.06], [-0.63, 1.29, 18.57], [-10.78, 7.78, 18.57], [-2.09, 3.41, 19.09], [-4.04, 5.65, 19.09], [-2.09, 1.78, 19.09], [-9.32, 7.28, 19.09], [-10.99, 4.53, 19.26], [-3.14, 4.47, 20.48], [-2.47, 1.14, 20.51], [-8.99, 7.94, 20.52], [-9.91, 3.77, 20.91], [-12.09, 5.37, 20.88], [-9.23, 0.01, 20.87], [-10.14, 9.05, 22.05], [-10.22, 2.87, 22.2], [-11.72, 6.24, 22.16], [-4.97, 1.11, 22.11], [-11.59, 7.77, 21.81], [-11.68, 3.26, 22.87], [-10.41, 5.81, 23.11], [-2.39, 5.95, 23.3], [-3.76, 3.2, 23.19], [-9.03, 8.01, 23.62], [-2.35, 0.96, 23.53], [-3.86, 6.75, 23.46], [-2.34, 2.55, 23.65], [-9.58, 0.31, 24.6], [-4.43, 6.66, 24.98], [-2.13, 2.97, 25.21], [-11.98, 5.53, 24.99], [-1.32, 0.0, 7.15], [-6.16, 7.88, 7.06], [-10.54, 1.19, 7.06], [-8.34, 4.53, 8.61], [-6.68, 7.21, 8.42], [-10.0, 1.85, 8.42], [-6.78, 5.59, 8.44], [-4.63, 3.48, 8.45], [-8.2, 7.74, 8.87], [-8.48, 1.32, 8.86], [-5.83, 1.36, 9.56], [-5.57, 7.71, 9.55], [-7.37, 3.4, 10.05], [-9.32, 5.66, 10.05], [-7.35, 1.77, 9.98], [-4.05, 7.29, 9.98], [-5.7, 4.53, 10.03], [-8.35, 4.53, 11.49], [-7.7, 1.08, 11.39], [-3.71, 7.99, 11.39], [-4.62, 3.45, 11.57], [-6.79, 5.62, 11.57], [-3.96, 0.0, 11.6], [-4.81, 9.07, 12.81], [-4.93, 2.75, 12.99], [-6.48, 6.32, 12.99], [-10.22, 1.12, 12.99], [-6.47, 7.95, 12.99], [-6.4, 3.24, 13.5], [-5.01, 5.82, 13.5], [-7.65, 5.82, 14.02], [-9.04, 3.24, 14.02], [-3.83, 7.95, 14.53], [-7.58, 1.12, 14.53], [-9.12, 6.32, 14.53], [-7.57, 2.75, 14.53], [-7.45, 9.07, 14.71], [-4.81, 9.07, 15.91], [-9.43, 5.64, 15.96], [-7.27, 3.43, 15.96], [-6.37, 7.96, 16.11], [-10.33, 1.1, 16.11], [-5.71, 4.53, 16.16], [-8.35, 4.53, 17.37], [-6.68, 7.28, 17.54], [-10.02, 1.78, 17.54], [-6.68, 5.65, 17.54], [-4.73, 3.41, 17.54], [-8.14, 7.78, 18.06], [-8.55, 1.29, 18.06], [-5.91, 1.29, 18.57], [-5.5, 7.78, 18.57], [-7.37, 3.41, 19.09], [-9.32, 5.65, 19.09], [-7.38, 1.78, 19.09], [-4.03, 7.28, 19.09], [-5.71, 4.53, 19.26], [-8.29, 4.58, 20.45], [-7.66, 1.14, 20.53], [-3.73, 7.96, 20.51], [-4.75, 3.47, 20.8], [-6.73, 5.63, 20.62], [-4.02, 0.03, 20.62], [-1.3, 0.11, 21.86], [-5.0, 2.73, 22.21], [-6.45, 6.33, 22.03], [-10.32, 1.34, 21.8], [-6.49, 7.95, 22.02], [-6.43, 3.09, 22.92], [-4.93, 5.95, 22.54], [-7.64, 5.8, 23.04], [-9.06, 3.17, 23.35], [-3.56, 8.3, 23.26], [-7.89, 0.83, 23.54], [-8.99, 6.41, 23.72], [-7.67, 2.4, 23.74], [-7.42, 9.0, 23.55], [-8.89, 5.97, 25.32], [-7.35, 2.6, 25.37], [-5.18, 5.21, 26.03], [-0.79, 0.97, 37.78], [-10.27, 5.16, 37.73], [-7.52, 5.23, 37.51], [-5.19, 3.69, 37.61], [-1.39, 3.42, 37.17], [-5.05, 6.38, 37.38], [-9.77, 2.84, 36.62], [-7.29, 2.68, 36.34], [-5.0, 8.36, 35.65], [-6.89, 6.76, 35.5], [-1.35, 2.01, 35.3], [-11.33, 4.79, 35.18], [-8.54, 4.79, 35.03], [-5.73, 4.65, 34.96], [-9.49, 2.54, 33.7], [-8.44, 6.92, 33.57], [-5.65, 6.82, 33.35], [-3.36, 5.1, 33.25], [-10.09, 5.0, 33.04], [-1.39, 3.29, 32.9], [-7.9, 4.48, 32.37], [-5.45, 4.26, 31.96], [-10.19, 0.94, 31.42], [-5.01, 8.28, 31.31], [-9.97, 3.63, 31.01], [-9.4, 6.39, 30.99], [-6.66, 6.35, 30.8], [-3.87, 6.18, 30.65], [-7.54, 4.13, 29.33], [-4.8, 3.98, 29.25], [-1.94, 3.96, 29.16], [-10.43, 2.1, 28.96], [-8.24, 6.58, 28.76], [-9.86, 4.65, 28.3], [-5.9, 6.32, 28.23], [-3.4, 5.95, 27.96], [-8.5, 2.46, 26.94], [-10.22, 0.71, 27.01], [-7.77, 5.25, 26.64], [-5.99, 3.06, 26.57], [-4.63, 7.96, 26.26], [-11.11, 3.06, 26.33], [-2.53, 5.5, 37.78], [-8.53, 0.63, 37.73], [-5.78, 0.7, 37.51], [-6.93, 8.23, 37.61], [-3.14, 7.95, 37.17], [-3.31, 1.84, 37.38], [-11.51, 7.37, 36.62], [-9.03, 7.22, 36.34], [-3.26, 3.82, 35.65], [-5.15, 2.23, 35.5], [-3.09, 6.54, 35.3], [-9.58, 0.26, 35.18], [-6.8, 0.26, 35.03], [-3.98, 0.12, 34.96], [-11.23, 7.07, 33.7], [-6.69, 2.39, 33.57], [-3.9, 2.29, 33.35], [-1.62, 0.57, 33.25], [-8.34, 0.46, 33.04], [-3.14, 7.82, 32.9], [-9.64, 9.01, 32.37], [-7.19, 8.79, 31.96], [-11.94, 5.48, 31.45], [-3.25, 3.74, 31.29], [-11.78, 8.16, 31.07], [-7.67, 1.91, 30.96], [-4.86, 1.84, 30.73], [-2.07, 1.68, 30.62], [-9.36, 8.69, 29.55], [-6.64, 8.57, 29.4], [-3.84, 8.41, 29.09], [-11.34, 6.69, 29.04], [-6.46, 2.0, 28.76], [-8.39, 0.44, 28.71], [-4.28, 1.6, 28.01], [-1.89, 1.06, 27.58], [-9.92, 6.74, 26.71], [-11.87, 5.31, 27.22], [-6.34, 0.25, 26.98], [-7.32, 8.18, 26.86], [-3.16, 3.64, 26.6], [-12.34, 7.78, 26.73]], "largest_force_eV_per_A": 0.07}, "notes_on_the_results": {"warnings": ["ZnSiO₃'s bare levels, and so the dipole, are those of its partly filled plane, and may be far from a real surface's. So may the line-up, where the crystals hardly bond.", "The joined cell has rearranged, moving an atom of Zn in ZnSiO₃ by 1.4 Å, and another search could end elsewhere.", "The crystals have begun to react or mix, and the values include that. These atoms have lost at least half of their shortest bonds to their own crystal, and are bonded to the other: 1 Zn of ZnSiO₃ (from O to Fe) and 1 Zn of ZnSiO₃ (from O to Al)."]}, "run_times": ["structure search with the learned potential PET-MAD and D3 (244 atoms): 1,132 s on 16 vCPUs (AMD EPYC).", "r²SCAN+rVV10 potentials and edges of a bulk crystal in our DFT code (20 atoms): 7 s on 16 vCPUs (AMD EPYC).", "HSE06 band edges of a bulk crystal in our DFT code (20 atoms): 13 s on 16 vCPUs (AMD EPYC).", "r²SCAN+rVV10 relaxation of a slab in our DFT code, 3 runs (84 to 244 atoms): 69 to 668 s each on 16 vCPUs (AMD EPYC, Intel Xeon).", "r²SCAN+rVV10 single point of a slab in our DFT code (244 atoms): 218 s on 60 vCPUs (AMD EPYC).", "r²SCAN+rVV10 single point of a slab in our DFT code, 2 runs (84 to 160 atoms): 55 to 127 s each on 16 vCPUs (AMD EPYC, Intel Xeon)."]}